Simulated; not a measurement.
{"property": "binding of a point defect to a dislocation", "host": "Ta", "host_structure": "bcc", "dislocation": "1/2⟨111⟩ edge dislocation", "burgers_vector": "1/2⟨111⟩, 2.84 Å long", "line": "⟨112⟩", "glide_plane": "{110}", "defect": "Au in place of Ta", "series": ["Substitutes for Ta, and its vacancy, at the 1/2⟨111⟩ edge dislocation in Ta, by defect", "Au in place of Ta at the dislocations of Ta, by dislocation", "Substitutional Au at the 1/2⟨111⟩ edge dislocation in bcc elements, by host"], "definition": "The defect's energy in the perfect crystal less that at its best place found at the core, each over the same cell without it, so that a positive value means attraction. The defect is defined by the atoms added and removed, and may take any shape.", "cell": "A periodic cell of 414 atoms, 8.0 Å long along the line, has two straight dislocations of opposite sign. Each lies 20 Å from the nearest other, and the cell was strained to cancel its mean normal stresses across the line, which leaves shear stresses of up to 0.3 GPa. One dislocation takes the defect.", "method": "Plane-wave PAW DFT in our DFT code, at 0 K, with no vibrations or spin–orbit coupling. Every run has a cutoff of 330 eV (the middle of its fade, and below the program's default for many elements), with our DFT code's larger frozen core for Ta, and Gaussian smearing of 0.25 eV. PBEsol relaxed the structures, at its own lattice. The values in r²SCAN and RPBE are single points on those, scaled to each one's own volume. Each supercell's energy follows our DFT code's search for lower electronic states, magnetic ones included. The reference is a perfect supercell of 216 atoms with the same length along the line. Forces are under 0.02 eV/Å, with the atoms over 11 Å across the line from the defect held, on a 1×1×2 k-mesh that is shifted by a quarter step. Half-shifted meshes of 2×2×8 and 3×3×8 in the two cells, run from the same moments with no new search, change PBEsol's binding by -0.03 eV, which is added to each method's value. They also decide between places within 0.08 eV.", "search": "At the core the learned potential PET-MAD made 47 relaxations, from unlike sites and from random leaps. DFT relaxed 6 structures: the lowest of those and some sites picked for their strain or bonding. The perfect crystal was searched likewise, with 1 in DFT.", "known_errors": "This kind of calculation narrowly missed its check against measurements. r²SCAN gave 9 of 13 bindings within a factor of 1.5 (median error 18%), while H in Al, N in Fe, O in Ta and Ag in Al were 36 to 70% too weak. Differences between like cases had 13 of 16 signs right, but a median error of 53%, where 50% was allowed. That covers only the hosts Al, Fe, Ni, Cu, Ag, Ta and W. In a test with embedded-atom potentials, this cell bound a vacancy 8% more strongly in W and 2% more strongly in Fe than a cell over twice as wide. In 5 DFT repeats, a line at least half as long again changed the binding by 0.015 eV (3%) on average. In 11 random cases, a search twice as wide and from another seed changed none by over 0.03 eV (3%). On nine bindings in Al, Cu, Mo and W, eight of them in smaller cells, r²SCAN in VASP differed by 0.012 eV (2%) on average, and by at most 0.035 eV (9%). On 27 in Al, Nb and Ta it differed by 0.029 eV (4%) on average, and most for Fe, whose moments differed too: by 0.12 eV (14%) in Ta, and by 0.23 eV in Nb, where our DFT code found no binding. In 58 tests of r²SCAN, PBEsol and RPBE on small cells, these settings gave forces within 0.5% of those at 600 eV with the default cores.", "binding_energy_eV": {"PBEsol": 0.13, "r²SCAN": 0.15, "RPBE": 0.15}, "agreement": "All find attraction. They span 0.02 eV, or 14% of their mean size.", "by_place": {"about": "PBEsol's binding at each unlike place that it relaxed, on the relaxations' mesh, plus the finer meshes' change of the best place's binding. So the other rows can be 0.1 eV off.", "columns": ["x from the core's middle (Å)", "y", "the clean site's volume (% over the crystal's)", "nearest atoms", "binding (eV)"], "rows": [[0.0, -0.8, -2.7, "12 Ta at 2.63–3.17 Å", 0.13], [-0.9, -0.8, -3.2, "12 Ta at 2.62–3.21 Å", 0.11], [-1.8, -0.8, -3.3, "12 Ta at 2.63–3.27 Å", 0.08], [-14.5, 0.0, -0.3, "14 Ta at 2.86–3.29 Å", -0.01, "between the dislocations"], [0.0, -3.1, -3.8, "14 Ta at 2.74–3.39 Å", -0.1], [0.5, 1.9, 11.5, "13 Ta at 2.79–3.45 Å", -0.21]]}, "structures_in_PBEsol": {"about": "Of the main states. Atoms are given in Å from the guest, with z along the line, and at the core y normal to {110}. The crystal's nearest neighbours are 2.84 Å apart. A Löwdin charge depends on its basis, and suits only a comparison of the two places.", "clean_core": {"atoms_unlike_the_crystal's_by_common_neighbour_analysis_in_8.04_ang_of_line": {"other": 13}}, "at_the_core": {"ang_from_the_core's_middle": 0.8, "side": "the extra half-plane's (compressed)", "clean_site's_Voronoi_volume_percent_over_the_crystal's": -2.7, "nearest_atoms": "12 Ta at 2.63–3.17 Å", "ang_off_its_site": 0.17, "host_atoms_that_moved_over_0.3_bonds": 0, "Lowdin_charge_e": 0.74, "moment_added_to_the_cell_muB": 0.0, "atoms": ["Au 0.00 0.00 0.00", "Ta 2.61 0.27 0.14", "Ta -2.61 0.27 -0.13", "Ta 0.90 -2.28 -1.34", "Ta -0.91 -2.27 1.35", "Ta 0.87 0.13 2.80", "Ta -0.86 0.13 -2.80", "Ta 0.51 2.56 1.36", "Ta -0.53 2.56 -1.35", "Ta 1.71 0.19 -2.50", "Ta -1.70 0.20 2.51", "Ta 1.81 -2.21 1.36", "Ta -1.82 -2.20 -1.36", "Ta 2.74 2.67 -1.31", "Ta -2.75 2.68 1.32"]}, "in_the_perfect_crystal": {"nearest_atoms": "14 Ta at 2.87–3.29 Å", "ang_off_its_site": 0.0, "host_atoms_that_moved_over_0.3_bonds": 0, "Lowdin_charge_e": 0.71, "moment_added_to_the_cell_muB": 0.0, "atoms": ["Au 0.00 0.00 0.00", "Ta 0.96 -2.35 -1.35", "Ta -2.88 0.00 0.00", "Ta -0.95 2.35 1.35", "Ta 2.88 0.00 0.00", "Ta -0.95 -2.35 1.36", "Ta 0.95 2.35 -1.36", "Ta -0.96 0.00 -2.72", "Ta 0.96 0.00 2.72", "Ta -1.89 0.00 2.67", "Ta 1.89 0.00 -2.67", "Ta -1.90 -2.32 -1.34", "Ta 1.90 2.32 1.34", "Ta -1.90 2.33 -1.35", "Ta 1.90 -2.33 1.35"]}}, "run_times": ["PBEsol relaxation of the host alone in the dipole's cell, with a search for lower electronic states, in our DFT code (414 atoms): 88 s on one H200.", "a search of a defect's sites and shapes, with the learned potential PET-MAD, 2 runs (216 to 414 atoms): 117 to 222 s each on 16 vCPUs (Intel Xeon).", "PBEsol relaxation of the defect in the dipole's cell, with a search for lower electronic states, in our DFT code, 6 runs (414 atoms): 83 to 89 s each on one H100.", "PBEsol single point of the host alone in the dipole's cell, on a finer mesh, in our DFT code (414 atoms): 34 s on one H100.", "PBEsol single point of the defect in the dipole's cell, on a finer mesh, in our DFT code, 3 runs (414 atoms): 33 to 34 s each on one H100.", "r²SCAN single point of the defect in the dipole's cell, with a search for lower electronic states, in our DFT code (414 atoms): 124 s on one H100.", "r²SCAN single point of the host alone in the dipole's cell, with a search for lower electronic states, in our DFT code (414 atoms): 118 s on one H100.", "RPBE single point of the defect in the dipole's cell, with a search for lower electronic states, in our DFT code (414 atoms): 68 s on one H100.", "RPBE single point of the host alone in the dipole's cell, with a search for lower electronic states, in our DFT code (414 atoms): 64 s on one H200.", "PBEsol relaxation of the host alone in the perfect supercell, with a search for lower electronic states, in our DFT code (216 atoms): 687 s on 16 vCPUs (AMD EPYC).", "PBEsol relaxation of the defect in the perfect supercell, with a search for lower electronic states, in our DFT code (216 atoms): 29 s on one H100.", "PBEsol single point of the host alone in the perfect supercell, on a finer mesh, in our DFT code (216 atoms): 20 s on one H200.", "PBEsol single point of the defect in the perfect supercell, on a finer mesh, in our DFT code (216 atoms): 21 s on one H100.", "r²SCAN single point of the defect in the perfect supercell, with a search for lower electronic states, in our DFT code (216 atoms): 42 s on one H100.", "r²SCAN single point of the host alone in the perfect supercell, with a search for lower electronic states, in our DFT code (216 atoms): 1,145 s on 16 vCPUs (AMD EPYC).", "RPBE single point of the defect in the perfect supercell, with a search for lower electronic states, in our DFT code (216 atoms): 26 s on one H100.", "RPBE single point of the host alone in the perfect supercell, with a search for lower electronic states, in our DFT code (216 atoms): 814 s on 16 vCPUs (AMD EPYC)."]}